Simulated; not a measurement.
{"property": "ideal tensile strength", "host": "BaF2", "host_structure": "fluorite-type", "load": "tension along [1 1 1]", "series": ["Ideal strengths of fluorite-type BaF2", "The ideal strength of fluorite-type crystals in tension along [1 1 1]"], "definition": "The crystal is stretched along [1 1 1], which is z, with its atoms and the other five stresses relaxed. The x axis is along [1 -1 0]. The ideal strength is the first peak of the true stress against the engineering strain, along a path that keeps the cell's periodicity and the symmetry that the load leaves. It is an upper bound for a crystal with no defects, and real ones usually fail far below it.", "method": "r²SCAN, PBEsol and RPBE each relaxed the crystal and followed its own path, in VASP 6.6.1 (a patched build), in a cell of 3 atoms with 512 k-points and Gaussian smearing of 0.07 eV. All values are from plane waves to 600 eV and the PAW datasets Ba_sv_GW and F_GW_new. Stresses were corrected for the basis's Pulay stress. An optimiser of ours relaxed whatever the load's symmetry leaves free, until what was left should change the stress by about 1% or 0.02 GPa, though a point, even the peak, can be some 6% high where the crystal is about to give way. The highest point was then nudged, within that symmetry, and relaxed again more tightly. A fall of under 2% or 0.03 GPa isn't counted as a peak. The peak is the highest calculated point, so its strain can be off by half a step, and its stress can be about 2% low. HSE06 is a single point at r²SCAN's peak, on 125 k-points. Its stress is the slope of its energy along that path, with r²SCAN's change to the finer mesh added, so it only estimates its own peak. The runs had no spin. r²SCAN's path was tested near its highest stress, and further back if it was unstable there. The test took the phonons by finite displacements (Phonopy), at the 8 wavevectors of a supercell of 24 atoms with 16 k-points, and long waves in every direction from the elastic constants under that stress. It misses instabilities at other wavevectors, and any that has healed by that strain. Wavevectors are in the conventional cell's reciprocal vectors. Gaps are those on the k-mesh. There is no spin–orbit coupling, zero-point motion or temperature.", "known_errors": "On the cases calculated so far, the main method missed its check against published measurements, most of them taken from abstracts or at second hand: the limit in tension should be at least the strength of the best whiskers, nanowires and sheets, and was 2.4 times that at the median of 31 axes. But it was over 10% below in 5, mostly fcc metals along [1 1 0], whose measurements are themselves doubtful. Over all, the order was right in 84% of the pairs whose measurements differ by over 30%. In a sample of cases, a finer k-mesh with less smearing moved most peaks by under 1%, but several metals' by up to 7%. Where a curve pauses, the mesh can also decide whether that pause counts as the first peak, and so change the value severalfold. Single points in a second code, our DFT code, on the same structures gave most peak stresses within 2%, and all over 1 GPa within 6%. Where PBEsol's peak was estimated in the same way as HSE06's, as a test, it missed that functional's own by 1% at the median, but by over 10% in a few cases.", "peak_stress_GPa": {"r2SCAN": 6.16, "PBEsol": 5.62, "RPBE": 3.25, "HSE06": 5.14}, "agreement": "The methods span 2.91 GPa, or 58% of their mean size.", "strain_at_the_peak_percent": {"r2SCAN": 15.0, "PBEsol": 15.0, "RPBE": 12.5}, "how_the_path_ends": {"r2SCAN, PBEsol and RPBE": "The stress passes through a smooth peak."}, "earlier_instability": "In r²SCAN no tested phonon or long wave is clearly unstable at a strain of 12.5%, where the stress is 97% of its highest.", "peak_stress_over_modulus_under_this_load_r2SCAN": 0.089, "unstrained_crystal": {"space_group": "Fm-3m (225)", "conventional_cell_to_which_the_indices_refer": {"r2SCAN": {"a_ang": 6.194}, "PBEsol": {"a_ang": 6.139}, "RPBE": {"a_ang": 6.359}}, "modulus_under_this_load_from_the_elastic_constants_r2SCAN_GPa": 69, "the_same_from_a_parabola_through_the_path's_first_three_points_r2SCAN_GPa": 70, "structure_r2SCAN": {"cell_ang": [[-2.19, -1.264, 3.576], [2.19, -1.264, 3.576], [0.0, 2.529, 3.576]], "atoms_ang": ["Ba 0.000 0.000 0.000", "F 0.000 0.000 2.682", "F 0.000 0.000 8.047"]}}, "path_r2SCAN": {"columns": ["strain_percent", "stress_GPa", "energy_meV_per_atom", "volume_change_percent", "strain_along_x_percent", "strain_along_y_percent", "the_Ba–F_bond_that_stretches_most_ang", "gap_eV"], "rows": ["0.0 | 0.0 | 0.0 | 0.0 | 0.0 | 0.0 | 2.682 | 7.41", "1.0 | 0.69 | 0.4 | 0.4 | -0.3 | -0.3 | 2.7 | 7.39", "2.5 | 1.68 | 2.6 | 1.0 | -0.8 | -0.8 | 2.728 | 7.36", "5.0 | 3.2 | 10.0 | 2.0 | -1.4 | -1.4 | 2.781 | 7.32", "7.5 | 4.45 | 21.5 | 3.2 | -2.0 | -2.0 | 2.842 | 7.27", "10.0 | 5.39 | 36.1 | 4.4 | -2.6 | -2.6 | 2.911 | 7.23", "12.5 | 5.95 | 52.7 | 5.9 | -3.0 | -3.0 | 2.989 | 7.19", "15.0 | 6.16 | 70.3 | 7.5 | -3.3 | -3.3 | 3.073 | 7.14", "17.5 | 6.05 | 88.0 | 9.2 | -3.6 | -3.6 | 3.164 | 7.08", "20.0 | 5.77 | 105.0 | 11.2 | -3.8 | -3.8 | 3.257 | 7.02"]}, "tests_of_stability_r2SCAN": {"columns": ["strain_percent", "lowest_phonon", "stiffness_of_the_softest_long_wave_GPa"], "rows": ["12.5 | 0.98 THz at q = (1, 0, 0) | 10.6"]}, "path_PBEsol_strain_percent_and_stress_GPa": "0.0 0.0; 1.0 0.68; 2.5 1.66; 5.0 3.13; 7.5 4.29; 10.0 5.12; 12.5 5.55; 15.0 5.62; 17.5 5.43", "path_RPBE_strain_percent_and_stress_GPa": "0.0 0.0; 1.0 0.5; 2.5 1.18; 5.0 2.12; 7.5 2.77; 10.0 3.13; 11.2 3.22; 12.5 3.25; 15.0 3.18; 17.5 3.0", "at_the_highest_stress_r2SCAN": {"space_group": "R-3m (166)", "stresses_xx_yy_zz_yz_xz_xy_GPa_tension_positive": [0.0, 0.0, 6.16, 0.0, 0.0, 0.0], "bonds_in_the_cell_with_their_lengths_unstrained_and_here_ang": ["2 Ba–F: 2.68 to 3.07", "3 F–F: 3.10 to 3.21", "3 F–F: 3.10 to 3.18", "6 Ba–F: 2.68 to 2.66"], "structure": {"cell_ang": [[-2.117, -1.222, 4.113], [2.117, -1.222, 4.113], [0.0, 2.445, 4.113]], "atoms_ang": ["Ba 0.000 0.000 0.000", "F 0.000 0.000 3.073", "F 0.000 0.000 9.265"]}}, "gaps_there_on_HSE06's_mesh_eV": {"HSE06": 8.45, "r2SCAN": 7.14}, "run_times": ["r²SCAN relaxation of the crystal, in VASP (3 atoms): 126 s on 16 vCPUs (AMD EPYC).", "r²SCAN relaxations along the path, in VASP (3 atoms): 525 s on 16 vCPUs (AMD EPYC).", "HSE06 single point at the peak, in VASP (3 atoms): 281 s on 32 vCPUs (AMD EPYC).", "r²SCAN single point at the peak, in VASP (3 atoms): 17 s on 16 vCPUs (AMD EPYC).", "r²SCAN phonons and stiffness of the unstrained crystal, in VASP (24 atoms): 482 s on 32 vCPUs (AMD EPYC).", "r²SCAN phonons and stiffness of the strained crystal, in VASP (24 atoms): 608 s on 32 vCPUs (AMD EPYC).", "PBEsol relaxation of the crystal, in VASP (3 atoms): 22 s on 16 vCPUs (Intel Xeon).", "PBEsol relaxations along the path, in VASP (3 atoms): 147 s on 16 vCPUs (Intel Xeon).", "RPBE relaxation of the crystal, in VASP (3 atoms): 27 s on 16 vCPUs (AMD EPYC).", "RPBE relaxations along the path, in VASP (3 atoms): 205 s on 16 vCPUs (AMD EPYC)."]}